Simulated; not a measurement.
{"material": "amorphous Si₈₈Al₁₂ oxynitride with 19% N", "family": "silicate, aluminate and oxynitride glasses", "design": {"Al": 12, "Mg": 0, "Sr": 0, "La": 0, "Y": 0, "Sc": 0, "Ta": 0, "Ti": 0, "nitrogen": 19}, "nominal_atomic_percent": {"Si": 31.75, "Al": 4.33, "O": 51.78, "N": 12.14}, "method": "One small cell of this glass, which a learned potential quenched from the melt. r²SCAN in the DFT code relaxed the atoms without spin, in a cell whose volume the potential had set, and HSE06 was run on the result. A gap lies between a cell's highest filled and lowest empty levels at Γ, so tail and defect states count. The formation energy is from the elements' crystals and O₂ and N₂ molecules, with no correction. The quench is many orders of magnitude faster than any real melt's, and the glass has no hydrogen or pores, so a deposited film may be denser or lighter. This composition may crystallise, unmix or lose nitrogen when it is really melted.", "check_against_measurements": "None of these values has been checked against measurements.", "atoms_in_the_cell": {"Al": 3, "N": 9, "O": 41, "Si": 25}, "shows_crystalline_order": false, "formation_energy_ev_per_atom": -2.514, "r2scan_gap_ev": 4.419, "hse06_gap_ev": 5.383, "relaxation": {"converged": true, "steps": 5, "energy_change_ev": -0.084, "largest_force_left_ev_per_angstrom": 0.039}, "structure_from_the_learned_potential": {"cubic_cell_side_angstrom": 10.196, "positions_angstrom": {"Al": [[3.018, 8.61, 9.565], [5.743, 0.299, 9.544], [6.411, 5.154, 0.24]], "N": [[6.269, 3.863, 1.558], [3.866, 8.255, 2.597], [8.382, 8.058, 1.36], [3.61, 9.055, 7.892], [1.022, 6.296, 4.804], [3.377, 7.518, 5.529], [5.41, 0.976, 7.851], [2.076, 1.316, 3.715], [1.652, 9.03, 4.572]], "O": [[2.847, 1.046, 6.407], [2.759, 1.219, 8.9], [6.428, 1.303, 0.52], [4.232, 9.949, 4.575], [5.773, 6.907, 0.864], [6.751, 8.799, 9.392], [8.039, 5.799, 0.083], [2.539, 4.29, 8.382], [0.914, 3.712, 6.288], [7.25, 1.458, 5.514], [9.711, 0.972, 4.576], [5.304, 4.44, 4.062], [5.873, 7.782, 6.997], [0.793, 7.983, 7.028], [1.664, 9.436, 10.184], [7.626, 9.783, 7.18], [3.78, 6.458, 7.855], [8.003, 1.985, 8.081], [2.783, 4.267, 4.701], [5.214, 4.774, 9.216], [3.205, 7.114, 0.202], [0.028, 6.141, 1.841], [4.597, 4.255, 6.691], [8.416, 7.387, 7.694], [3.576, 3.217, 2.287], [10.157, 7.272, 9.615], [4.113, 5.53, 2.135], [7.691, 1.86, 2.879], [0.033, 3.393, 8.782], [4.405, 9.559, 0.156], [10.188, 9.562, 2.665], [8.51, 2.72, 0.43], [4.439, 2.275, 4.901], [6.176, 9.266, 1.815], [0.248, 5.629, 7.692], [9.017, 7.255, 3.779], [0.036, 4.412, 3.798], [10.169, 0.986, 9.373], [4.11, 0.848, 2.158], [1.752, 1.716, 1.044], [7.842, 9.585, 3.797]], "Si": [[1.229, 4.585, 4.952], [4.058, 4.895, 8.105], [4.601, 9.594, 1.803], [8.842, 8.651, 2.915], [4.282, 3.858, 5.172], [0.776, 0.164, 3.894], [4.209, 7.757, 7.006], [8.096, 0.967, 4.191], [7.163, 8.377, 7.754], [1.0, 4.228, 7.833], [3.355, 1.107, 4.892], [1.51, 0.798, 9.897], [3.695, 0.551, 7.708], [7.203, 2.416, 1.395], [2.808, 1.825, 2.243], [9.244, 6.727, 0.656], [9.166, 2.26, 9.21], [7.0, 1.104, 7.098], [6.83, 8.204, 0.795], [1.587, 7.673, 5.617], [3.348, 8.625, 4.225], [9.998, 7.117, 8.015], [4.111, 6.942, 1.481], [10.108, 6.057, 3.483], [4.89, 4.155, 2.497]]}}, "structure_relaxed_by_dft": {"cubic_cell_side_angstrom": 10.196, "positions_angstrom": {"Al": [[3.012, 8.604, 9.593], [5.744, 0.324, 9.542], [6.403, 5.164, 0.221]], "N": [[6.272, 3.889, 1.556], [3.869, 8.282, 2.579], [8.375, 8.042, 1.374], [3.552, 9.019, 7.903], [1.022, 6.311, 4.807], [3.379, 7.534, 5.526], [5.402, 0.914, 7.825], [2.089, 1.296, 3.7], [1.66, 9.047, 4.569]], "O": [[2.83, 1.006, 6.401], [2.768, 1.194, 8.9], [6.407, 1.345, 0.516], [4.25, 9.948, 4.566], [5.773, 6.935, 0.849], [6.781, 8.823, 9.397], [8.044, 5.794, 0.052], [2.536, 4.21, 8.365], [0.883, 3.722, 6.267], [7.248, 1.457, 5.514], [9.714, 0.995, 4.563], [5.317, 4.428, 4.087], [5.848, 7.746, 7.06], [0.771, 8.018, 7.022], [1.694, 9.454, 0.072], [7.633, 9.737, 7.127], [3.71, 6.414, 7.836], [7.977, 1.896, 8.12], [2.781, 4.288, 4.712], [5.197, 4.775, 9.21], [3.191, 7.093, 0.21], [0.02, 6.145, 1.828], [4.597, 4.212, 6.702], [8.418, 7.346, 7.691], [3.591, 3.241, 2.321], [10.147, 7.31, 9.617], [4.142, 5.565, 2.167], [7.681, 1.866, 2.874], [10.175, 3.385, 8.727], [4.425, 9.554, 0.158], [10.183, 9.573, 2.654], [8.512, 2.732, 0.426], [4.425, 2.269, 4.892], [6.199, 9.307, 1.817], [0.336, 5.66, 7.717], [9.051, 7.276, 3.786], [0.056, 4.43, 3.769], [10.182, 0.985, 9.417], [4.135, 0.882, 2.145], [1.776, 1.749, 1.036], [7.848, 9.594, 3.802]], "Si": [[1.222, 4.599, 4.949], [4.035, 4.859, 8.1], [4.612, 9.625, 1.803], [8.845, 8.658, 2.918], [4.27, 3.853, 5.173], [0.769, 0.166, 3.878], [4.187, 7.723, 7.028], [8.1, 0.98, 4.186], [7.168, 8.351, 7.753], [0.997, 4.204, 7.815], [3.354, 1.088, 4.888], [1.526, 0.8, 9.921], [3.672, 0.513, 7.698], [7.207, 2.443, 1.393], [2.823, 1.849, 2.248], [9.241, 6.726, 0.646], [9.16, 2.234, 9.213], [6.994, 1.053, 7.086], [6.833, 8.23, 0.801], [1.585, 7.693, 5.622], [3.353, 8.635, 4.215], [10.009, 7.125, 8.013], [4.112, 6.96, 1.479], [10.129, 6.076, 3.477], [4.906, 4.18, 2.522]]}}, "run_times": ["a learned potential's quench at 7 K/ps in LAMMPS, 4 melts to a run, 4 runs (399 to 402 atoms): 4,219 to 6,765 s each on 4 vCPUs (AMD EPYC).", "a learned potential's quench of 6 small cells in LAMMPS (80 atoms): 393 s on 4 vCPUs (AMD EPYC).", "r²SCAN relaxation, 6 runs (78 to 80 atoms): 20 to 34 s each on 16 vCPUs (Intel Xeon).", "r²SCAN single point, 6 runs (78 to 80 atoms): 6 to 9 s each on 16 vCPUs (Intel Xeon).", "HSE06 single point, 6 runs (78 to 80 atoms): 15 to 27 s each on 16 vCPUs (Intel Xeon)."]}